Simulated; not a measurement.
{"subject": "Diffusion of P in place of Ni, with one Ni vacancy, along the Σ3 (111)[1-10] symmetric tilt boundary of NiAl (CsCl type)", "series": ["Vacancies, alone or with a guest, diffusing along the Σ3 (111)[1-10] symmetric tilt boundary of NiAl (CsCl type), in which the moving element changes", "Diffusion of P in place of Ni, with one Ni vacancy, along grain boundaries of NiAl (CsCl type), in which the boundary changes"], "method": "Plane-wave PAW r²SCAN, at a cutoff of 480 eV, with no spin–orbit coupling, zero-point energy, tunnelling or entropy. The periodic cell has 128 sites and one defect, 8.1 Å from its images. Its size is fixed, as are the atoms at its second boundary, 13.6 Å away. The perfect crystal's cell has 128 sites, and meshes that are about as dense. A learned potential proposed the defect's forms and the hops between them, some of several atoms at once, within about 4.5 Å of the boundary. An optimiser of ours then relaxed on r²SCAN's forces the forms that might be lowest, and the forms and saddles of the lowest routes, aiming at 0.03 eV/Å, on 6 k-points and with a Gaussian smearing of 0.25 eV. Those runs had no spin. Hops in which atoms pass from site to site in a ring round the cell, or that take an antisite about half its width from the rest of the defect, were left out. Each relaxed hop was traced from end to end, in steps that move no atom by more than about 1 Å, so a short one may have no points but its ends and its top. No frequencies were calculated. Each energy is a single point on 35 k-points, with a search for lower electronic states, extrapolated from a smearing of 0.15 eV. There the program solves a few k-points and interpolates to the rest, and the search's trials take a coarser mesh. The other methods are such single points on r²SCAN's deciding structures, on 35 k-points, scaled to their own volume of NiAl: PBEsol (360 eV, lengths × 0.9993) and RPBE (360 eV, lengths × 1.0186). Lengths, charges and moments are r²SCAN's. A route is a chain of hops that carries P on without end, at least partly along the named direction, and its migration barrier is its highest point over that defect's lowest form. A guest and its vacancy or extra atom travel together, within about half the cell's width, so routes on which they part are left out. Of the host's atoms only Ni was sent from site to site, so forms and routes with antisites weren't sought, though any that turned up count. They could raise or lower the barrier. Each migration barrier counts from the lowest state in its own cell, so where the boundary binds the mover it can have a higher one than the crystal and still carry more.", "known_errors": "In random cases without a gap, a second search, twice as hard and on another potential, changed the easiest direction's value by 0.03 eV on average (2% of the mean value), and by over 0.1 eV in 4 of 32, and the other direction's by 0.02 eV on average (1% of the mean value), and by over 0.1 eV in 3 of 32. In tests, mostly of metals' grain boundaries, a new search in a cell of about twice the area changed the easiest direction's value by 0.15 eV on average (8% of the mean value), and by over 0.1 eV in 7 of 12, and the other direction's by 0.13 eV on average (6% of the mean value), and by over 0.1 eV in 3 of 11. One ordered boundary or interface at 0 K isn't a real one, which is more disordered and has many routes. ", "lab_check": "Too few measurements could be compared to pass or fail our migration barriers in conducting compounds. The mean error of r²SCAN was 1.56 eV for 3 loosely measured activation energies of guests in films of TiN (205% of their size, with all of ours too high). Such measurements disagree widely, and a film may have open gaps between its grains.", "clean_boundary": {"method": "r²SCAN", "crystal": "CsCl type", "sigma": 3, "disorientation_deg": 60.0, "energy_J_m2": 0.834, "excess_volume_A": 0.34, "roomiest_hole_radius_A": 1.94, "roomiest_hole_radius_in_the_bulk_A": 1.6, "repeat_in_coincidence_cells": 1, "found_by": "A search of 665 trials on interatomic potentials, ranked by the learned PET-MAD, varied the grains' slide, the boundary's number of atoms and its repeat, at the crystal's composition. r²SCAN relaxed the lowest candidates, and this is the lowest of those that ended soundly, or the simplest that ties with it."}, "doubts": ["At the boundary a lone Ni vacancy's lowest route passes through antisites in r²SCAN. Those weren't sought systematically beside the guest, so the guest's barrier may be too high, and its values don't compare with that vacancy's.", "Some of these results are doubtful; see the notes after them."], "in_the_perfect_crystal": [{"defect": "P in place of Ni, with one Ni vacancy", "searched": {"PET-MAD": {"starts": 20, "forms": 11, "paths": 55}, "r²SCAN": {"forms": 5, "paths": 3}}, "forms": [{"form": "A", "P": {"neighbours_A": {"Al": [2.49, 2.49, 2.5, 2.5, 2.59, 2.59, 2.6, 2.6], "Ni": [2.86, 2.87, 2.88, 2.89, 3.11]}, "next_atom_beyond_those_A": 3.97, "Voronoi_volume_A3": 12.9, "from_the_nearest_Ni_site_A": 0.13, "Bader_charge_e": -2.21}, "emptiest_Ni_site_before_it_was_emptied": {"neighbours_A": {"Al": [2.48, 2.48, 2.48, 2.48, 2.48, 2.48, 2.48, 2.48], "Ni": [2.86, 2.86, 2.86, 2.86, 2.86, 2.86]}, "next_atom_beyond_those_A": 4.05, "Voronoi_volume_A3": 11.7}, "nearest_atom_to_that_site_now_A": 2.43, "P_to_that_A": 2.73, "over_the_lowest_form_eV": {"r²SCAN": 0.0}}, {"form": "B", "P": {"neighbours_A": {"Al": [2.5, 2.5, 2.51, 2.51, 2.63, 2.64, 2.64, 2.8], "Ni": [2.57, 2.58, 2.59, 3.16, 3.17, 3.17]}, "next_atom_beyond_those_A": 3.78, "Voronoi_volume_A3": 12.6, "from_the_nearest_Ni_site_A": 0.36}, "emptiest_Ni_site_before_it_was_emptied": {"neighbours_A": {"Al": [2.48, 2.48, 2.48, 2.48, 2.48, 2.48, 2.48, 2.48], "Ni": [2.86, 2.86, 2.86, 2.86, 2.86, 2.86]}, "next_atom_beyond_those_A": 4.05, "Voronoi_volume_A3": 11.7}, "nearest_atom_to_that_site_now_A": 2.1, "P_to_that_A": 4.6, "over_the_lowest_form_eV": {"r²SCAN": 0.01}}, {"form": "C", "P": {"neighbours_A": {"Ni": [2.25, 2.34, 2.34, 2.36, 2.38, 2.38], "Al": [2.59, 2.72, 2.72, 2.86]}, "next_atom_beyond_those_A": 3.01, "Voronoi_volume_A3": 12.0, "from_the_nearest_Ni_site_A": 2.25, "Bader_charge_e": -0.83}, "antisites": ["Al on Ni, 4.0 Å from the empty site", "P on Al, 2.5 Å from the empty site"], "element_of_the_empty_site": "Ni", "emptiest_Ni_site_before_it_was_emptied": {"neighbours_A": {"Al": [2.48, 2.48, 2.48, 2.48, 2.48, 2.48, 2.48, 2.48], "Ni": [2.86, 2.86, 2.86, 2.86, 2.86, 2.86]}, "next_atom_beyond_those_A": 4.05, "Voronoi_volume_A3": 11.7}, "nearest_atom_to_that_site_now_A": 0.13, "P_to_that_A": 2.71, "host_atoms_well_off_their_sites": 1, "over_the_lowest_form_eV": {"r²SCAN": 0.39}}, {"form": "D", "P": {"neighbours_A": {"Ni": [2.23, 2.29, 2.32, 2.32, 2.33, 2.34]}, "next_atom_beyond_those_A": 2.67, "Voronoi_volume_A3": 11.9, "from_the_nearest_Ni_site_A": 2.23, "Bader_charge_e": -0.77}, "antisites": ["Al on Ni, 2.9 Å from the empty site", "P on Al, 2.5 Å from the empty site"], "element_of_the_empty_site": "Ni", "emptiest_Ni_site_before_it_was_emptied": {"neighbours_A": {"Al": [2.48, 2.48, 2.48, 2.48, 2.48, 2.48, 2.48, 2.48], "Ni": [2.86, 2.86, 2.86, 2.86, 2.86, 2.86]}, "next_atom_beyond_those_A": 4.05, "Voronoi_volume_A3": 11.7}, "nearest_atom_to_that_site_now_A": 0.08, "P_to_that_A": 2.73, "host_atoms_well_off_their_sites": 1, "over_the_lowest_form_eV": {"r²SCAN": 0.63}}], "main_hops": [{"hop": 1, "between_forms": ["A", "A"], "atoms_that_move_A": [["P", 2.6]], "P_at_the_top": {"neighbours_A": {"Al": [2.26, 2.26, 2.26, 2.27]}, "next_atom_beyond_those_A": 3.27, "Voronoi_volume_A3": 15.8, "Bader_charge_e": -2.0}, "top_over_its_two_ends_eV": {"r²SCAN": [1.76, 1.76]}, "top_over_the_lowest_form_eV": {"r²SCAN": 1.76}}, {"hop": 2, "between_forms": ["C", "D"], "atoms_that_move_A": [["Ni", 2.77]], "Ni_at_the_top": {"neighbours_A": {"P": [2.04], "Al": [2.28, 2.32, 2.57, 2.66], "Ni": [2.66, 2.75, 2.78]}, "next_atom_beyond_those_A": 3.1, "Voronoi_volume_A3": 14.5}, "top_over_its_two_ends_eV": {"r²SCAN": [1.59, 1.36]}, "top_over_the_lowest_form_eV": {"r²SCAN": 1.99}}], "lowest_route_in_any_direction": {"hops_in_a_repeat": 9, "repeat_A": 2.86, "highest_hop": 2, "migration_barrier_eV": {"r²SCAN": 1.99, "PBEsol": 1.95, "RPBE": 1.82}}}], "at_the_boundary": [{"defect": "P in place of Ni, with one Ni vacancy", "searched": {"PET-MAD": {"starts": 52, "forms": 38, "paths": 129}, "r²SCAN": {"forms": 10, "paths": 6}}, "forms": [{"form": "A", "P": {"height_A": 1.03, "neighbours_A": {"Ni": [2.14, 2.65, 2.67, 2.95], "Al": [2.49, 2.53, 2.56, 2.57, 2.74, 2.74, 2.83]}, "next_atom_beyond_those_A": 3.62, "Voronoi_volume_A3": 13.0, "from_the_nearest_Ni_site_A": 0.19, "Bader_charge_e": -1.81}, "emptiest_Ni_site_before_it_was_emptied": {"height_A": 4.29, "neighbours_A": {"Al": [2.46, 2.46, 2.46, 2.48, 2.48, 2.48, 2.49, 2.53], "Ni": [2.88, 2.88, 2.88, 2.9, 2.9, 2.9]}, "next_atom_beyond_those_A": 3.89, "Voronoi_volume_A3": 11.8}, "nearest_atom_to_that_site_now_A": 2.3, "P_to_that_A": 7.05, "over_the_lowest_form_eV": {"r²SCAN": 0.0}}, {"form": "B", "P": {"height_A": 1.01, "neighbours_A": {"Ni": [2.14, 2.64, 2.74, 2.93], "Al": [2.5, 2.55, 2.56, 2.58, 2.73, 2.73, 2.81]}, "next_atom_beyond_those_A": 3.6, "Voronoi_volume_A3": 13.0, "from_the_nearest_Ni_site_A": 0.19, "Bader_charge_e": -1.8}, "emptiest_Ni_site_before_it_was_emptied": {"height_A": 4.29, "neighbours_A": {"Al": [2.46, 2.46, 2.46, 2.48, 2.48, 2.48, 2.49, 2.53], "Ni": [2.88, 2.88, 2.88, 2.9, 2.9, 2.9]}, "next_atom_beyond_those_A": 3.89, "Voronoi_volume_A3": 11.8}, "nearest_atom_to_that_site_now_A": 2.39, "P_to_that_A": 5.81, "over_the_lowest_form_eV": {"r²SCAN": 0.11}}, {"form": "C", "P": {"height_A": 2.12, "neighbours_A": {"Ni": [2.4, 2.4], "Al": [2.4, 2.43, 2.47, 2.47, 2.67, 2.73, 2.73, 2.98]}, "next_atom_beyond_those_A": 3.29, "Voronoi_volume_A3": 13.0, "from_the_nearest_Ni_site_A": 0.46, "Bader_charge_e": -2.11}, "emptiest_Ni_site_before_it_was_emptied": {"height_A": 1.18, "neighbours_A": {"Al": [2.34, 2.41, 2.41, 2.41, 2.62, 2.62, 2.62], "Ni": [2.36, 2.72, 2.72, 2.72]}, "next_atom_beyond_those_A": 3.76, "Voronoi_volume_A3": 11.8}, "nearest_atom_to_that_site_now_A": 2.22, "P_to_that_A": 2.55, "over_the_lowest_form_eV": {"r²SCAN": 1.42}}, {"form": "D", "P": {"height_A": 2.48, "neighbours_A": {"Ni": [2.12, 2.23, 2.41, 2.42, 2.44], "Al": [2.26, 2.51, 2.53, 2.79]}, "next_atom_beyond_those_A": 3.36, "Voronoi_volume_A3": 12.1, "from_the_nearest_Ni_site_A": 1.83}, "emptiest_Ni_site_before_it_was_emptied": {"height_A": 2.58, "neighbours_A": {"Al": [2.48, 2.48, 2.48, 2.52, 2.52, 2.52, 2.53, 2.58], "Ni": [2.72, 2.72, 2.72, 2.9, 2.9, 2.9]}, "next_atom_beyond_those_A": 4.05, "Voronoi_volume_A3": 11.9}, "nearest_atom_to_that_site_now_A": 2.37, "P_to_that_A": 2.52, "host_atoms_well_off_their_sites": 1, "over_the_lowest_form_eV": {"r²SCAN": 1.8}}], "main_hops": [{"hop": 1, "between_forms": ["one that isn't listed", "one that isn't listed"], "atoms_that_move_A": [["Ni", 2.96]], "Ni_at_the_top": {"height_A": 2.62, "neighbours_A": {"Al": [2.27, 2.31, 2.36], "P": [2.28]}, "next_atom_beyond_those_A": 2.61, "Voronoi_volume_A3": 14.4, "Bader_charge_e": -1.21}, "top_over_the_lowest_form_eV": {"r²SCAN": 2.02}}, {"hop": 2, "between_forms": ["one that isn't listed", "one that isn't listed"], "atoms_that_move_A": [["Ni", 2.53]], "Ni_at_the_top": {"height_A": 1.63, "neighbours_A": {"P": [2.09], "Al": [2.3, 2.42, 2.43, 2.58]}, "next_atom_beyond_those_A": 2.83, "Voronoi_volume_A3": 14.8}, "top_over_the_lowest_form_eV": {"r²SCAN": 2.07}}, {"hop": 3, "between_forms": ["D", "C"], "atoms_that_move_A": [["P", 2.56], ["Al", 1.48]], "P_at_the_top": {"height_A": 2.5, "neighbours_A": {"Ni": [2.14, 2.26, 2.53, 2.73], "Al": [2.27, 2.37, 2.45]}, "next_atom_beyond_those_A": 3.13, "Voronoi_volume_A3": 13.7}, "top_over_its_two_ends_eV": {"r²SCAN": [0.31, 0.69]}, "top_over_the_lowest_form_eV": {"r²SCAN": 2.11}}], "lowest_route_along_[1-10]": {"hops_in_a_repeat": 12, "repeat_A": {"[1-10]": 2.03, "[11-2]": 3.51}, "highest_hop": 3, "migration_barrier_eV": {"r²SCAN": 2.11, "PBEsol": 2.12, "RPBE": 1.86}}, "lowest_route_along_[11-2]": {"hops_in_a_repeat": 12, "repeat_A": {"[1-10]": 2.03, "[11-2]": 3.51}, "highest_hop": 3, "migration_barrier_eV": {"r²SCAN": 2.11, "PBEsol": 2.12, "RPBE": 1.86}}}], "result": {"in the perfect crystal": {"migration_barrier_eV": {"r²SCAN": 1.99, "PBEsol": 1.95, "RPBE": 1.82}}, "along [1-10]": {"migration_barrier_eV": {"r²SCAN": 2.11, "PBEsol": 2.12, "RPBE": 1.86}}, "along [11-2]": {"migration_barrier_eV": {"r²SCAN": 2.11, "PBEsol": 2.12, "RPBE": 1.86}}, "segregation_energy_eV_negative_if_bound": {"r²SCAN": -1.68, "PBEsol": -1.53, "RPBE": -1.43}, "easiest_top_over_the_lowest_state_in_the_perfect_crystal_eV": {"r²SCAN": 0.43, "PBEsol": 0.6, "RPBE": 0.43}, "easiest_direction_less_the_perfect_crystal_eV": {"r²SCAN": 0.12, "PBEsol": 0.17, "RPBE": 0.05}, "agreement": "In r²SCAN and PBEsol the migration barrier is higher along the boundary. In RPBE the difference is within 0.05 eV of zero. They span 0.12 eV, or 71% of the largest.", "with_the_segregation_energy_counted": {"about": "That difference plus the segregation energy is the change in the activation energy of the flux that this defect carries, while it's dilute and in equilibrium with the perfect crystal. A strongly bound one soon fills its sites, and then gains less. Another defect may carry more.", "easiest_direction_less_the_perfect_crystal_eV": {"r²SCAN": -1.56, "PBEsol": -1.36, "RPBE": -1.39}, "agreement": "The methods agree on the sign. In r²SCAN, PBEsol and RPBE that flux has a lower activation energy along the boundary. They span 0.20 eV, or 13% of the largest."}, "log10_rates": {"about": "The common logarithm of (kT/h) exp(−E/kT), per second, with that migration barrier as E. The prefactor is assumed, and entropies and correlation are left out, so it may be off by a few powers of ten. It's for a defect that is already there.", "at_100_C": {"easiest direction": {"r²SCAN": -15.6, "PBEsol": -15.7, "RPBE": -12.2, "spread": 3.5}, "perfect crystal": {"r²SCAN": -14.0, "PBEsol": -13.4, "RPBE": -11.7, "spread": 2.3}}, "at_400_C": {"easiest direction": {"r²SCAN": -2.7, "PBEsol": -2.7, "RPBE": -0.8, "spread": 1.9}, "perfect crystal": {"r²SCAN": -1.8, "PBEsol": -1.5, "RPBE": -0.5, "spread": 1.3}}}}, "structures": {"of": "P in place of Ni, with one Ni vacancy, at the boundary, relaxed in r²SCAN", "cell_A": [[8.0999, 0.0, 0.0], [4.05, 7.0148, 0.0], [0.0, 0.0, 27.1272]], "boundary_at_z_A": 13.56, "symbols": "Al Al Al Al Al Al Al Al Al Al Al Al Ni Ni Ni Ni Ni Ni Ni Ni Al Al Al Al Al Al Al Al Al Al Al Al Al Al Al Al Al Al Al Al Al Al Al Al Al Al Al Al Al Al Al Al Al Al Al Al Al Al Al Al Al Al Al Al Al Al Al Al Al Al Al Al Ni Ni Ni Ni Ni Ni Ni Ni Ni Ni Ni Ni Ni Ni Ni Ni Ni Ni Ni Ni Ni Ni Ni Ni Ni Ni Ni Ni Ni Ni Ni Ni Ni Ni Ni Ni Ni Ni Ni Ni Ni Ni Ni Ni Ni Ni Ni Ni Ni Ni Ni Ni Ni Ni P", "lowest_form_A": [[1.01, 0.58, 0.0], [3.04, 1.75, 1.76], [3.04, 1.75, 25.37], [3.04, 4.09, 0.0], [5.06, 5.26, 1.76], [5.06, 5.26, 25.37], [5.06, 0.58, 0.0], [7.09, 1.75, 1.76], [7.09, 1.75, 25.37], [7.09, 4.09, 0.0], [9.11, 5.26, 1.76], [9.11, 5.26, 25.37], [5.06, 2.92, 1.18], [5.06, 2.92, 25.95], [7.09, 6.43, 1.18], [7.09, 6.43, 25.95], [9.11, 2.92, 1.18], [9.11, 2.92, 25.95], [11.14, 6.43, 1.18], [11.14, 6.43, 25.95], [5.06, 2.92, 3.53], [1.01, 0.58, 5.11], [3.04, 1.75, 6.78], [5.06, 2.92, 8.45], [1.0, 0.58, 10.01], [3.15, 1.82, 11.76], [5.08, 2.94, 13.6], [3.07, 1.77, 15.35], [1.03, 0.6, 17.09], [5.08, 2.93, 18.68], [3.04, 1.76, 20.36], [1.02, 0.59, 22.01], [5.07, 2.93, 23.6], [7.09, 6.43, 3.52], [3.04, 4.09, 5.11], [5.06, 5.26, 6.78], [7.07, 6.43, 8.46], [3.02, 4.09, 10.04], [5.05, 5.21, 11.76], [7.29, 6.34, 13.64], [5.08, 5.26, 15.35], [3.02, 4.12, 17.14], [7.13, 6.42, 18.68], [5.08, 5.28, 20.36], [3.05, 4.1, 22.03], [7.09, 6.43, 23.6], [9.11, 2.92, 3.52], [5.06, 0.59, 5.11], [7.08, 1.76, 6.78], [9.11, 2.91, 8.46], [5.04, 0.57, 10.04], [7.04, 1.77, 11.76], [9.13, 3.14, 13.64], [7.1, 1.77, 15.35], [5.08, 0.56, 17.14], [9.13, 2.97, 18.68], [7.11, 1.76, 20.36], [5.07, 0.59, 22.03], [9.12, 2.93, 23.6], [11.14, 6.43, 3.52], [7.08, 4.09, 5.12], [9.11, 5.26, 6.73], [11.14, 6.43, 8.44], [7.11, 4.11, 10.05], [9.1, 5.25, 11.69], [10.99, 6.35, 13.61], [9.13, 5.27, 15.56], [7.14, 4.12, 17.14], [11.12, 6.42, 18.67], [9.13, 5.27, 20.29], [7.09, 4.1, 22.03], [11.14, 6.43, 23.6], [1.01, 0.58, 2.58], [3.03, 1.75, 4.28], [5.06, 2.92, 5.99], [1.01, 0.58, 7.56], [3.02, 1.74, 9.28], [5.09, 2.94, 10.95], [7.09, 4.09, 24.55], [1.03, 0.6, 14.67], [5.08, 2.94, 16.18], [3.05, 1.76, 17.87], [1.02, 0.59, 19.54], [5.08, 2.93, 21.13], [3.04, 1.76, 22.85], [1.01, 0.58, 24.55], [3.04, 4.09, 2.58], [5.06, 5.26, 4.28], [7.08, 6.43, 5.98], [3.02, 4.09, 7.59], [5.05, 5.27, 9.29], [7.04, 6.47, 11.09], [3.03, 4.13, 12.4], [3.04, 4.11, 14.8], [7.07, 6.46, 16.15], [5.08, 5.28, 17.87], [3.07, 4.09, 19.57], [7.12, 6.43, 21.15], [5.07, 5.27, 22.85], [3.04, 4.09, 24.55], [5.06, 0.58, 2.58], [7.09, 1.75, 4.29], [9.11, 2.92, 5.98], [5.06, 0.57, 7.59], [7.09, 1.74, 9.29], [9.12, 2.87, 11.08], [5.09, 0.57, 12.4], [5.08, 0.58, 14.8], [9.13, 2.89, 16.15], [7.11, 1.76, 17.87], [5.08, 0.62, 19.57], [9.12, 2.95, 21.15], [7.1, 1.76, 22.85], [5.06, 0.59, 24.55], [7.09, 4.09, 2.58], [9.11, 5.26, 4.27], [11.14, 6.44, 5.97], [7.11, 4.1, 7.6], [9.12, 5.27, 9.15], [11.1, 6.41, 10.96], [7.09, 4.1, 12.41], [7.12, 4.11, 14.81], [11.2, 6.46, 16.14], [7.08, 4.09, 19.57], [11.13, 6.43, 21.14], [9.12, 5.27, 22.82], [1.11, 0.64, 12.53]], "top_of_the_easiest_route_A": [[1.01, 0.58, 0.0], [3.04, 1.75, 1.76], [3.04, 1.75, 25.37], [3.04, 4.09, 0.0], [5.06, 5.26, 1.76], [5.06, 5.26, 25.37], [5.06, 0.58, 0.0], [7.09, 1.75, 1.76], [7.09, 1.75, 25.37], [7.09, 4.09, 0.0], [9.11, 5.26, 1.76], [9.11, 5.26, 25.37], [5.06, 2.92, 1.18], [5.06, 2.92, 25.95], [7.09, 6.43, 1.18], [7.09, 6.43, 25.95], [9.11, 2.92, 1.18], [9.11, 2.92, 25.95], [11.14, 6.43, 1.18], [11.14, 6.43, 25.95], [5.06, 2.93, 3.52], [1.01, 0.6, 5.1], [3.04, 1.78, 6.75], [5.02, 2.99, 8.42], [1.1, 0.59, 10.04], [2.96, 1.74, 11.78], [4.92, 2.97, 13.61], [3.04, 1.67, 15.3], [1.04, 0.54, 17.05], [5.07, 2.9, 18.7], [3.05, 1.73, 20.36], [1.02, 0.57, 22.03], [5.07, 2.92, 23.61], [7.08, 6.44, 3.52], [3.04, 4.11, 5.11], [5.05, 5.29, 6.77], [7.08, 6.46, 8.4], [3.01, 4.12, 10.05], [5.08, 5.3, 11.82], [7.18, 6.29, 13.56], [5.1, 5.25, 15.32], [3.05, 4.06, 17.17], [7.09, 6.4, 18.68], [5.08, 5.24, 20.36], [3.05, 4.08, 22.05], [7.09, 6.42, 23.61], [9.12, 2.94, 3.51], [5.06, 0.6, 5.1], [7.08, 1.77, 6.69], [9.12, 2.94, 8.43], [5.06, 0.58, 10.04], [7.05, 1.54, 13.18], [9.26, 3.07, 13.65], [7.12, 1.72, 15.68], [5.07, 0.54, 17.11], [9.14, 2.89, 18.72], [7.1, 1.73, 20.42], [5.07, 0.57, 22.03], [9.12, 2.91, 23.62], [11.13, 6.44, 3.52], [7.08, 4.11, 5.08], [9.11, 5.29, 6.72], [11.14, 6.45, 8.45], [7.06, 4.18, 9.94], [9.14, 5.17, 11.67], [11.04, 6.09, 13.66], [9.1, 5.23, 15.45], [7.1, 4.08, 17.1], [11.16, 6.4, 18.72], [9.12, 5.24, 20.39], [7.09, 4.08, 22.03], [11.14, 6.42, 23.62], [1.01, 0.59, 2.58], [3.03, 1.77, 4.27], [5.05, 2.96, 5.96], [1.01, 0.62, 7.58], [3.07, 1.76, 9.23], [0.9, 0.6, 14.54], [5.04, 2.9, 16.19], [3.04, 1.71, 17.84], [1.03, 0.56, 19.56], [5.06, 2.91, 21.16], [3.04, 1.74, 22.85], [1.02, 0.58, 24.55], [3.04, 4.1, 2.57], [5.06, 5.27, 4.26], [7.08, 6.45, 5.98], [3.01, 4.14, 7.6], [5.04, 5.33, 9.29], [7.11, 6.41, 10.97], [3.07, 4.05, 12.38], [3.06, 4.03, 14.85], [7.08, 6.41, 16.09], [5.07, 5.24, 17.86], [3.05, 4.07, 19.6], [7.09, 6.41, 21.16], [5.07, 5.25, 22.85], [3.04, 4.09, 24.56], [5.06, 0.59, 2.58], [7.09, 1.77, 4.25], [9.12, 2.94, 5.95], [5.06, 0.61, 7.59], [6.98, 1.78, 9.07], [7.11, 3.89, 12.31], [4.96, 0.5, 12.39], [5.19, 0.59, 14.74], [9.18, 2.89, 16.21], [7.12, 1.72, 18.02], [5.07, 0.56, 19.56], [9.13, 2.9, 21.18], [7.1, 1.74, 22.87], [5.06, 0.58, 24.55], [7.08, 4.1, 2.58], [9.11, 5.28, 4.26], [11.13, 6.45, 5.95], [7.09, 4.11, 7.54], [9.1, 5.3, 9.16], [11.16, 6.64, 11.15], [5.06, 2.9, 10.98], [7.1, 3.95, 14.72], [11.17, 6.36, 16.21], [9.13, 5.23, 17.95], [7.1, 4.07, 19.56], [11.15, 6.4, 21.18], [9.12, 5.25, 22.86], [7.09, 4.09, 24.55], [7.67, 2.09, 11.07]]}, "notes_on_the_results": {"doubts": ["For P in place of Ni, with one Ni vacancy, at the boundary: its route along [1-10] passes a form with an atom on another element's site, and such routes weren't sought systematically.", "For P in place of Ni, with one Ni vacancy, at the boundary: its route along [11-2] passes a form with an atom on another element's site, and such routes weren't sought systematically.", "For P in place of Ni, with one Ni vacancy, in the perfect crystal: its route in any direction passes a form with an atom on another element's site, and such routes weren't sought systematically."]}, "run_times": ["search for forms and paths on the learned potential PET-MAD, 2 runs (127 atoms): 3 to 1,466 s each on 16 vCPUs (AMD EPYC).", "r²SCAN relaxations of forms, paths and saddles in the DFT code, 23 runs (127 atoms): 149 to 1,133 s each on 8 vCPUs (AMD EPYC, AMD EPYC 9755, Intel Xeon).", "search for forms and paths on the learned potential PET-MAD, 9 runs (127 atoms): 3 to 1,282 s each on 8 vCPUs (AMD EPYC, Intel Xeon).", "r²SCAN single point, with a search for lower electronic states, in the DFT code, 13 runs (127 atoms): 32 to 53 s each on one H100.", "PBEsol stresses of the perfect crystal, for its lattice, in the DFT code (2 atoms): 5 s on 16 vCPUs (AMD EPYC).", "PBEsol single point, with a search for lower electronic states, in the DFT code, 6 runs (127 atoms): 17 to 23 s each on one H100.", "RPBE stresses of the perfect crystal, for its lattice, in the DFT code (2 atoms): 7 s on 16 vCPUs (AMD EPYC).", "RPBE single point, with a search for lower electronic states, in the DFT code, 7 runs (127 to 128 atoms): 17 to 27 s each on one H100.", "r²SCAN single point, with a search for lower electronic states, in the DFT code, 2 runs (128 atoms): 32 to 71 s each on one H200.", "PBEsol single point, with a search for lower electronic states, in the DFT code, 2 runs (128 atoms): 18 to 24 s each on one H200.", "RPBE single point, with a search for lower electronic states, in the DFT code (128 atoms): 21 s on one H200."]}